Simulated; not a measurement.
{"formula": "NaCdGe", "space_group": "Imm2", "property": "plasma frequency and Fermi velocity", "method": {"name": "r²SCAN", "program": "The DFT code and BoltzTraP2 26.3.1", "known_error": "In our tests on 28 metals, its plasma frequencies missed the measured ones by 13% in the median and were mostly too high, most of all in the magnets Fe and FeSn, at 1.7 and 2.6 times the measured."}, "notes": ["BoltzTraP2 interpolated the bands from 249 irreducible k-points. The sums over the Fermi surface are at 300 K, without spin–orbit coupling. The plasma frequency is Drude's, unscreened. All electrons are taken to have one mean free path λ, which isn't calculated. Correlations that make electrons heavier are left out."], "caution": "The crystal's structure or ground state is in some doubt; see the notes after the results.", "values": {"plasma_frequency_eV": 3.23, "rms_fermi_velocity_1e5_m_per_s": 5.73, "resistivity_times_mean_free_path_1e-16_ohm_m2": 28.8, "lowest_plasma_frequency_eV": 2.93, "highest_plasma_frequency_eV": 3.58, "resistivity_times_mean_free_path_along_best_axis_1e-16_ohm_m2": 21.4, "resistivity_times_mean_free_path_along_worst_axis_1e-16_ohm_m2": 37.2}, "structure": {"cell": {"a": 4.694, "b": 7.07, "c": 8.103}, "sites": [["Na", "2a", 0, 0, 0], ["Na", "2b", 0, 0.5, 0.0689], ["Cd", "4d", 0, 0.2263, 0.3749], ["Ge", "4d", 0, 0.3123, 0.7048]], "relaxed_in": "r²SCAN", "starting_structure": "a guess, made by putting other elements into another crystal's structure, and relaxing or resizing it with learned potentials"}, "ground_state": {"method": "r²SCAN", "program": "dft", "energy_above_hull_meV_per_atom": 17, "magnetic_order": "none"}, "notes_on_the_results": {"notes": ["The plasma frequency is 3.58 eV along b, 3.14 along a and 2.93 along c, with a root mean square of 3.23. On their own k-mesh, these sums have 0.27 states per eV and atom at the Fermi level.", "The resistivity times λ is 21.4 × 10⁻¹⁶ Ω m² along b, 32.6 along a and 37.2 along c, with a harmonic mean of 28.8.", "The remaining notes are on the crystal's structure and ground state.", "Learned potentials relaxed some other structures of this formula and put them higher, and DFT didn't calculate them, so one may still be lower."]}, "run_times": {"this_property": ["r²SCAN single point with band energies (6 atoms, 360 k-points, bands at 106 k-points): 11 s on 4 vCPUs (AMD EPYC).", "r²SCAN single point with band energies, 2 runs (6 atoms, 360 k-points): 6 s (bands at 249 k-points) and 17 s (bands at 320 k-points) on 16 vCPUs.", "BoltzTraP2, band interpolation and Boltzmann transport, 2 runs (6 atoms): 5 s (3 bands, 106 irreducible k-points) and 6 s (4 bands, 249 irreducible k-points) on 4 vCPUs (Intel Xeon).", "Together these used 7.6 vCPU-minutes."]}}